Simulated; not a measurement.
{"material": "P6₃/mmc Hf(10-11) on P3₁21 GeO₂(10-10)", "family": "metals on semiconductors and insulators", "design": {"substrate": "GeO2 P3_121", "film": "Hf", "fit": 1}, "method": "One abrupt interface between two stoichiometric slabs in vacuum, at 0 K, with the film strained to the substrate. Indices are on the axes of each space group's standard setting. Each crystal was relaxed beforehand in r²SCAN+rVV10 in VASP. The learned potential PET-MAD ranked its faces and endings, and with D3 chose the arrangement, and but for magnetic metals and some other magnets set the film's thinning and inner displacements and each slab's far face, which DFT holds as they are. r²SCAN+rVV10 in our DFT code (PAW, 480 eV, dipole correction) relaxed up to 6 Å on each side of the interface, and the same atoms of each slab alone, for up to three pairs of endings. The values are those of the pair whose joined cell has the lowest energy in that DFT, once their unlike far faces are allowed for. The joined cells have the same atoms, and what one far face costs more than another is taken from single points of the same method, on slabs as wide as one repeat of the ending, which have those far faces, as the potential relaxed them, under the same top. Band edges are those of the unstrained bulk crystals in HSE06, plus any spin–orbit shift, lined up by the atoms' potentials in each slab's middle, and followed to the interface along any field there. The spin–orbit shifts of GeO₂ are from r²SCAN in VASP.", "check_against_measurements": {"summary": "The barriers were compared with published measurements on 249 pairs, whatever face was measured and with a pair's two barriers related by its measured gap, and were 0.45 eV off for electrons and 0.53 for holes (root mean square), with the largest misses on wide gaps. Their differences between two substrates under one metal beat predicting none, though for electrons only narrowly without the gaps of over 5 eV, but those between two metals on one substrate didn't: they were 0.44 eV off against 0.38, though 70% of those measured at 0.2 eV or more had the right sign. The works were compared with those of 62 pairs, mostly from liquid drops on ceramics or glass and then raised by 28% (the median by which the solid metals' calculated surface energies exceed their liquids' measured surface tensions), and were 0.76 J/m² too high on average, most of all on nitrides, SiC and diamond, and their differences were worse than predicting none (1.04 against 0.54 J/m²). The dipole is unchecked. Where two metals' barriers were calculated to differ by 0.65 eV or more, the measured difference was typically a third of that, so a ranking of metals is the calculation's, and may not hold in real contacts. The 25 electron barriers that were calculated at 0.6 eV or less, with 1.5 eV or more for holes, were 0.5 eV too low on average. About a fifth of the library was added after this comparison: most of its magnets, ordered alloys and semimetals, every crystal of over 24 atoms, and those with Pr, Nd or a noble gas. Eleven electron barriers with those metals, seven of them Cr's, were then 0.77 eV off, or 0.43 without Cr on BN, which was 2.2 eV too low. Three more were stopped unfinished.", "properties": {"electron barrier": {"bar": "missed, with an error in a change of substrate of 0.63 eV, against a bar of 0.40 and 1.31 for predicting no change", "least_change_taken_as_resolved": "0.65 eV"}, "hole barrier": {"bar": "missed, with an error in a change of substrate of 0.80 eV, against a bar of 0.40 and 1.71 for predicting no change", "least_change_taken_as_resolved": "0.8 eV"}}, "failed": {"a barrier's change between two metals on one substrate": "an error of 0.44 eV, against a bar of 0.40 and 0.38 for predicting no change", "work of separation": "an error in a change of 1.04 J/m², against a bar of 0.45 and 0.54 for predicting no change"}}, "known_limit": "Against measurements of liquid metals on crystals with a gap, this method's works of separation did worse than predicting no change. They are those of ideal, clean faces, and can be many times the measured ones, above all on diamond, SiC and nitrides.", "warnings": ["Nothing tests how far the two crystals would react in time, or whether this interface could be grown. Other faces, endings or oxygen contents can give very different values."], "caution": "Some of these results are doubtful; see the notes after them.", "substrate": {"formula": "GeO2", "space_group": "P3_121", "lattice_lengths_A": [4.927, 4.927, 5.651], "face": "(10-10)", "cells_in_the_ending": 1, "outer_planes_before_relaxing": "O, Ge at 0.4 Å, O at 0.7 Å, O at 1.7 Å", "on_the_relaxed_bare_face": "each element's outermost atom lies at a depth of 0.0 Å for O and 0.9 Å for Ge", "hse06_gap_eV": 5.43, "r2scan_rvv10_gap_without_spin_orbit_coupling_eV": 4.14, "spin_orbit_coupling_included": true, "bare_ionisation_energy_eV": 9.72, "bare_electron_affinity_eV": 4.29}, "film": {"formula": "Hf", "space_group": "P6_3/mmc", "lattice_lengths_A": [3.183, 3.183, 5.022], "face": "(10-11)", "cells_in_the_ending": 1, "outer_planes_before_relaxing": "Hf, Hf at 0.4 Å, Hf at 2.4 Å, Hf at 2.8 Å", "note": "The lattice lengths are the unstrained crystal's, and the bare levels the strained film's.", "bare_work_function_eV": 3.94}, "fit": "3 cells of Hf(10-11) on 2 of GeO₂(10-10), with [01-1-1] along [1-21-3], in 55.7 Å² and 120 atoms; the film is strained by +3.2% and −1.4% in the plane and −0.7% along its normal", "values": {"electron_barrier_eV": 0.61, "hole_barrier_eV": 4.82, "work_of_separation_J_per_m2": 4.09, "shortest_distance_across_A": 1.98, "interface_dipole_eV": -0.96}, "standard_errors": {}, "definitions": {"electron_barrier_eV": "The substrate's conduction edge less the Fermi level.", "hole_barrier_eV": "The Fermi level less the substrate's valence edge.", "work_of_separation_J_per_m2": "The energy to part the interface into two relaxed slabs, with the film still strained.", "shortest_distance_across_A": "The shortest distance between an atom of the substrate and one of the film.", "interface_dipole_eV": "How far joining raises the film's levels against the substrate's, from where a common vacuum level puts them."}, "search": ["the learned potential PET-MAD, with D3's dispersion, relaxed 32 placings of 2 pairs of endings, and has a work of separation of 4.18 J/m² for this one", "GeO₂ ends, before relaxing and in one cell of its face, in O, Ge at 0.4 Å, O at 0.7 Å, O at 1.7 Å", "Hf ends, before relaxing and in one cell of its face, in Hf, Hf at 0.4 Å, Hf at 2.4 Å, Hf at 2.8 Å"], "other_endings": null, "bonding": "shortest distance across 1.98 Å (Hf–O, the film's atom first); contacts within 1.17 times their covalent radii and 0.7 Å of both atoms' shortest: Hf–O 18.0 per nm² at 1.98–2.53 Å, Hf–Ge 7.2 per nm² at 2.64–2.85 Å", "structure": {"cell_A": [[4.927, 5.651, 0.0], [-4.927, 5.651, 0.0], [0.0, 0.0, 46.08]], "symbols": "O O Ge Ge O O O Ge O O O Ge Ge O O O Ge O O O Ge Ge O O O Ge O O O Ge Ge O O O Ge O O O Ge Ge O O O Ge O O O Ge Ge O O O Ge O O O Ge Ge O O O Ge O O O Ge Ge O O O Ge O O O Ge Ge O O O Ge O O O Ge Ge O O O Ge O Hf Hf Hf Hf Hf Hf Hf Hf Hf Hf Hf Hf Hf Hf Hf Hf Hf Hf Hf Hf Hf Hf Hf Hf Hf Hf Hf Hf Hf Hf", "substrate_atoms": 90, "positions_from_the_learned_potential_A": [[1.28, 1.76, 7.12], [1.88, 4.44, 7.52], [3.36, 4.08, 8.26], [-3.81, 6.03, 8.0], [4.4, 5.41, 8.37], [-1.14, 8.24, 8.95], [-3.1, 6.11, 9.68], [-2.22, 7.51, 10.17], [1.73, 3.27, 10.54], [-1.17, 7.03, 11.48], [-0.55, 9.92, 11.84], [1.1, 3.77, 12.09], [-1.36, 5.65, 12.54], [1.91, 5.16, 12.77], [1.3, 2.37, 13.12], [-0.74, 6.14, 14.09], [0.26, 1.88, 14.44], [-0.74, 8.93, 14.79], [-3.63, 7.05, 15.76], [1.91, 4.26, 16.11], [-1.36, 9.42, 16.35], [-3.83, 5.65, 16.8], [4.37, 5.16, 17.04], [-1.17, 8.02, 17.39], [-3.2, 6.14, 18.36], [-2.2, 7.53, 18.71], [1.73, 3.28, 19.06], [-1.17, 7.05, 20.03], [-0.56, 9.91, 20.38], [1.1, 3.77, 20.61], [-1.36, 5.65, 21.07], [1.91, 5.16, 21.31], [1.3, 2.37, 21.66], [-0.72, 6.11, 22.64], [0.27, 1.87, 22.95], [-0.73, 8.95, 23.27], [-3.51, 6.94, 24.15], [1.92, 4.35, 24.66], [-1.35, 9.44, 24.81], [-3.74, 5.61, 25.22], [4.45, 5.16, 25.47], [-1.33, 8.06, 25.85], [-3.13, 6.2, 26.78], [-2.14, 7.74, 27.42], [-0.4, 10.06, 28.22], [1.28, 7.41, 7.12], [-3.05, 4.44, 7.52], [-1.57, 4.08, 8.26], [1.12, 6.03, 8.0], [-0.53, 5.41, 8.37], [-1.14, 2.59, 8.95], [1.83, 6.11, 9.68], [2.71, 7.51, 10.17], [1.73, 8.92, 10.54], [-1.17, 1.38, 11.48], [-0.55, 4.26, 11.84], [1.1, 9.42, 12.09], [3.56, 5.65, 12.54], [-3.02, 5.16, 12.77], [1.3, 8.02, 13.12], [4.19, 6.14, 14.09], [0.26, 7.53, 14.44], [-0.74, 3.28, 14.79], [1.3, 7.05, 15.76], [-3.02, 4.26, 16.11], [-1.36, 3.77, 16.35], [1.1, 5.65, 16.8], [-0.56, 5.16, 17.04], [-1.17, 2.37, 17.39], [1.73, 6.14, 18.36], [2.73, 7.53, 18.71], [1.73, 8.93, 19.06], [-1.17, 1.4, 20.03], [-0.56, 4.26, 20.38], [1.1, 9.42, 20.61], [3.56, 5.65, 21.07], [-3.02, 5.16, 21.31], [1.3, 8.02, 21.66], [4.14, 6.17, 22.64], [0.25, 7.52, 22.95], [-0.65, 3.28, 23.47], [1.16, 7.09, 24.41], [-2.93, 4.12, 24.82], [-1.28, 3.61, 25.06], [1.09, 5.67, 25.39], [-0.51, 5.02, 25.87], [-0.97, 2.24, 26.05], [1.47, 5.92, 27.11], [-0.46, 2.09, 27.82], [-2.11, 4.43, 28.32], [-0.44, 2.07, 38.96], [-0.45, 10.25, 38.54], [-3.73, 6.52, 36.73], [1.19, 9.08, 36.21], [4.48, 5.24, 34.27], [1.19, 2.17, 33.82], [1.12, 9.61, 31.88], [-0.46, 0.95, 31.43], [1.25, 2.97, 29.66], [-3.76, 5.51, 28.75], [-2.09, 7.73, 38.96], [-2.09, 4.6, 38.54], [-0.44, 6.52, 36.73], [-0.45, 3.43, 36.21], [-2.09, 5.24, 34.27], [-0.45, 7.82, 33.82], [-0.45, 3.97, 31.98], [-2.13, 6.55, 31.4], [-0.53, 8.42, 29.52], [-0.3, 5.35, 28.29], [1.2, 7.73, 38.96], [1.2, 4.6, 38.54], [2.84, 6.52, 36.73], [2.83, 3.43, 36.21], [1.19, 5.24, 34.27], [2.83, 7.82, 33.82], [2.9, 3.98, 31.91], [1.14, 6.45, 31.19], [-2.13, 2.94, 29.73], [2.83, 5.54, 28.61]], "relaxed_positions_A": [[1.28, 1.76, 7.12], [1.88, 4.44, 7.52], [3.36, 4.08, 8.26], [-3.81, 6.03, 8.0], [4.4, 5.41, 8.37], [-1.14, 8.24, 8.95], [-3.1, 6.11, 9.68], [-2.22, 7.51, 10.17], [1.73, 3.27, 10.54], [-1.17, 7.03, 11.48], [-0.55, 9.92, 11.84], [1.1, 3.77, 12.09], [-1.36, 5.65, 12.54], [1.91, 5.16, 12.77], [1.3, 2.37, 13.12], [-0.74, 6.14, 14.09], [0.26, 1.88, 14.44], [-0.74, 8.93, 14.79], [-3.63, 7.05, 15.76], [1.91, 4.26, 16.11], [-1.36, 9.42, 16.35], [-3.83, 5.65, 16.8], [4.37, 5.16, 17.04], [-1.17, 8.02, 17.39], [-3.2, 6.14, 18.36], [-2.2, 7.53, 18.71], [1.73, 3.28, 19.06], [-1.17, 7.05, 20.03], [-0.56, 9.91, 20.38], [1.1, 3.77, 20.61], [-1.36, 5.65, 21.07], [1.91, 5.16, 21.31], [1.3, 2.37, 21.66], [-0.71, 6.12, 22.62], [0.27, 1.88, 22.98], [-0.74, 8.95, 23.24], [-3.51, 6.93, 24.13], [1.91, 4.35, 24.58], [-1.37, 9.43, 24.8], [-3.75, 5.62, 25.23], [4.43, 5.16, 25.45], [-1.35, 8.05, 25.82], [-3.11, 6.17, 26.76], [-2.13, 7.74, 27.45], [-0.39, 10.03, 28.23], [1.28, 7.41, 7.12], [-3.05, 4.44, 7.52], [-1.57, 4.08, 8.26], [1.12, 6.03, 8.0], [-0.53, 5.41, 8.37], [-1.14, 2.59, 8.95], [1.83, 6.11, 9.68], [2.71, 7.51, 10.17], [1.73, 8.92, 10.54], [-1.17, 1.38, 11.48], [-0.55, 4.26, 11.84], [1.1, 9.42, 12.09], [3.56, 5.65, 12.54], [-3.02, 5.16, 12.77], [1.3, 8.02, 13.12], [4.19, 6.14, 14.09], [0.26, 7.53, 14.44], [-0.74, 3.28, 14.79], [1.3, 7.05, 15.76], [-3.02, 4.26, 16.11], [-1.36, 3.77, 16.35], [1.1, 5.65, 16.8], [-0.56, 5.16, 17.04], [-1.17, 2.37, 17.39], [1.73, 6.14, 18.36], [2.73, 7.53, 18.71], [1.73, 8.93, 19.06], [-1.17, 1.4, 20.03], [-0.56, 4.26, 20.38], [1.1, 9.42, 20.61], [3.56, 5.65, 21.07], [-3.02, 5.16, 21.31], [1.3, 8.02, 21.66], [4.15, 6.18, 22.62], [0.25, 7.54, 22.97], [-0.67, 3.29, 23.43], [1.19, 7.09, 24.39], [-2.95, 4.13, 24.77], [-1.29, 3.62, 25.04], [1.09, 5.66, 25.36], [-0.53, 5.07, 25.8], [-0.92, 2.25, 26.0], [1.48, 5.89, 27.07], [-0.5, 2.05, 27.84], [-2.07, 4.57, 28.47], [-0.43, 1.97, 38.97], [-0.43, 10.15, 38.55], [-3.71, 6.41, 36.73], [1.2, 8.98, 36.22], [4.49, 5.13, 34.28], [1.2, 2.07, 33.83], [1.12, 9.49, 31.95], [-0.45, 0.91, 31.44], [1.25, 3.0, 29.66], [-3.8, 5.56, 28.72], [-2.07, 7.62, 38.97], [-2.08, 4.5, 38.55], [-0.43, 6.41, 36.73], [-0.44, 3.33, 36.22], [-2.08, 5.13, 34.28], [-0.44, 7.72, 33.83], [-0.4, 3.87, 32.07], [-2.11, 6.51, 31.39], [-0.51, 8.41, 29.52], [-0.28, 5.47, 28.29], [1.21, 7.62, 38.97], [1.21, 4.5, 38.55], [2.86, 6.41, 36.73], [2.84, 3.33, 36.22], [1.2, 5.13, 34.28], [2.84, 7.72, 33.83], [2.91, 3.89, 31.96], [1.14, 6.35, 31.18], [-2.09, 2.97, 29.73], [2.88, 5.54, 28.56]], "largest_force_eV_per_A": 0.07}, "notes_on_the_results": {"warnings": ["Alone, the slab of GeO₂ has states deep in its gap, as a face that isn't fully reconstructed does. Its bare levels, the dipole and the work may therefore be far from a real surface's, and so may the line-up where the crystals hardly bond.", "The joined cell has rearranged, moving an atom of O in GeO₂ by 3.1 Å, and another search could end elsewhere.", "The crystals have begun to react or mix, and the values include that. These atoms have lost at least half of their shortest bonds to their own crystal, and are bonded to the other: 3 O of GeO₂ (from Ge to Hf) and 1 Ge of GeO₂ (from O to Hf).", "Alone, the slab of GeO₂ has rearranged, moving an atom of Ge by 1.6 Å. Its bare levels are that slab's, and the work is measured against it.", "The comparison with measurements ranked the pairs of endings by their works of separation less the learned potential's costs of cutting their faces, and wasn't repeated with this ranking."], "why_null": "Values of other_endings that aren't known to be sound are left out."}, "run_times": ["structure search with the learned potential PET-MAD and D3 (120 atoms): 622 s on 16 vCPUs (AMD EPYC).", "r²SCAN+rVV10 potentials and edges of a bulk crystal in our DFT code (9 atoms): 4 s on 16 vCPUs (AMD EPYC).", "HSE06 band edges of a bulk crystal in our DFT code (9 atoms): 9 s on 16 vCPUs (AMD EPYC).", "r²SCAN+rVV10 relaxation of a slab in our DFT code, 5 runs (30 to 120 atoms): 34 to 320 s each on 16 vCPUs (AMD EPYC, Intel Xeon).", "r²SCAN+rVV10 single point of a slab in our DFT code, 5 runs (30 to 120 atoms): 50 to 327 s each on 16 vCPUs (AMD EPYC, Intel Xeon).", "r²SCAN+rVV10 single points of two or three slabs that differ in their far faces, for the ranking, in our DFT code (45 to 54 atoms): 182 s on 16 vCPUs (Intel Xeon).", "HSE06 band edges of GeO₂, at listed points and over the zone, in our DFT code (9 atoms): 12 s on 16 vCPUs (Intel Xeon)."]}